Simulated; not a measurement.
{"material": "amorphous As₄₃Si₈Se₂₆.₉S₂₂.₁", "family": "chalcogenide glasses", "design": {"Ge": 0, "As": 43, "Sb": 0, "Si": 8, "Ga": 0, "chalcogens": {"Se": 55, "S": 45}}, "nominal_atomic_percent": {"As": 43, "Si": 8, "Se": 26.95, "S": 22.05}, "method": "One small cell of this glass, which a learned potential quenched from the melt. r²SCAN-D3 in the DFT code relaxed the atoms without spin, in a cell whose volume the potential had set, and HSE06 was run on the result. A gap lies between a cell's highest filled and lowest empty levels at Γ. The gap without tail states leaves about four orbitals per hundred atoms out of each band. The formation energy is from the elements' crystals, with no correction. The quench is many orders of magnitude faster than any real melt's, and the glass has no hydrogen or pores, so a deposited film may be denser or lighter. This composition may crystallise or unmix when it is really melted. In tests r²SCAN-D3 lowered the potential's resting cells by 20 to 75 meV/atom, so the potential's structures are approximate.", "check_against_measurements": "None of these values has been checked against measurements.", "atoms_in_the_cell": {"As": 34, "S": 18, "Se": 22, "Si": 6}, "shows_crystalline_order": false, "formation_energy_ev_per_atom": -0.138, "r2scan_gap_ev": 1.696, "r2scan_gap_without_tail_states_ev": 2.087, "hse06_gap_ev": 2.189, "hse06_gap_without_tail_states_ev": 2.613, "relaxation": {"converged": true, "steps": 33, "energy_change_ev": -3.292, "largest_force_left_ev_per_angstrom": 0.053}, "structure_from_the_learned_potential": {"cubic_cell_side_angstrom": 13.315, "positions_angstrom": {"As": [[9.36, 9.088, 4.078], [11.128, 5.113, 2.76], [10.504, 3.131, 8.939], [7.065, 12.0, 7.78], [5.3, 12.76, 0.059], [2.989, 6.175, 3.868], [11.341, 1.448, 10.558], [7.698, 9.149, 2.147], [5.606, 11.854, 9.669], [7.635, 12.361, 3.763], [2.249, 6.662, 11.499], [11.602, 3.075, 5.815], [0.129, 8.007, 11.565], [5.135, 9.591, 11.947], [4.1, 2.609, 5.266], [8.565, 12.564, 1.343], [6.179, 0.391, 11.208], [2.117, 1.098, 1.491], [5.838, 5.589, 6.283], [0.902, 11.866, 3.789], [3.685, 13.131, 8.714], [1.485, 5.489, 5.814], [4.392, 4.2, 3.341], [3.951, 12.573, 6.259], [3.657, 8.307, 10.265], [8.852, 5.359, 12.939], [1.864, 11.201, 6.052], [11.377, 12.947, 7.041], [11.827, 11.05, 10.084], [1.652, 5.087, 9.531], [9.666, 4.001, 4.5], [1.553, 1.499, 11.356], [0.396, 12.864, 9.859], [9.297, 1.927, 11.905]], "S": [[5.008, 7.884, 0.158], [2.058, 9.017, 1.512], [0.933, 0.119, 13.142], [1.558, 5.548, 2.204], [9.149, 8.569, 8.766], [3.732, 11.233, 12.725], [3.019, 3.485, 9.975], [9.284, 11.228, 4.795], [10.303, 12.268, 8.912], [10.139, 1.712, 7.069], [9.043, 10.418, 0.845], [7.794, 8.265, 5.517], [8.923, 2.171, 3.384], [5.374, 3.46, 6.905], [12.626, 7.075, 0.175], [2.786, 9.369, 5.066], [8.254, 7.391, 12.099], [11.069, 6.991, 6.688]], "Se": [[12.709, 9.691, 8.324], [8.361, 2.943, 9.941], [2.2, 11.362, 9.339], [1.844, 3.131, 5.942], [2.764, 6.312, 7.693], [4.185, 1.589, 0.354], [12.878, 8.213, 3.665], [12.399, 1.404, 4.289], [6.091, 10.719, 2.932], [11.549, 3.32, 1.186], [2.973, 12.531, 2.798], [7.958, 5.342, 7.458], [6.529, 4.589, 13.023], [11.874, 6.627, 10.302], [6.457, 5.196, 3.983], [12.97, 2.969, 11.401], [5.48, 10.745, 6.573], [9.101, 6.08, 1.9], [5.399, 6.655, 10.031], [10.911, 13.033, 1.553], [8.442, 13.0, 11.543], [0.103, 0.677, 7.77]], "Si": [[0.642, 7.434, 1.788], [11.21, 8.001, 8.589], [6.24, 6.682, 12.186], [1.389, 9.559, 3.475], [8.973, 7.329, 7.023], [10.854, 1.706, 2.645]]}}, "structure_relaxed_by_dft": {"cubic_cell_side_angstrom": 13.315, "positions_angstrom": {"As": [[9.506, 9.985, 4.191], [10.931, 4.903, 2.672], [10.452, 2.987, 8.902], [6.853, 12.085, 7.498], [5.312, 12.419, 13.045], [2.469, 6.108, 5.049], [11.234, 1.185, 10.468], [7.898, 9.211, 2.36], [5.373, 11.882, 9.462], [6.986, 12.504, 3.331], [2.479, 6.724, 11.588], [10.972, 3.398, 5.78], [0.167, 7.577, 12.162], [4.986, 9.649, 11.42], [4.77, 2.923, 4.616], [8.313, 12.631, 1.151], [6.18, 0.291, 10.981], [2.941, 1.266, 2.0], [6.097, 5.733, 6.507], [0.595, 11.946, 2.898], [3.674, 13.244, 8.378], [1.746, 4.345, 6.628], [4.249, 5.15, 3.593], [4.794, 12.657, 6.198], [3.567, 8.199, 9.925], [8.782, 5.302, 12.942], [1.203, 11.978, 5.348], [12.194, 12.762, 6.037], [11.876, 11.2, 9.445], [1.711, 4.845, 10.119], [9.133, 4.088, 4.278], [1.47, 1.633, 12.023], [0.498, 12.778, 9.42], [9.167, 1.606, 11.801]], "S": [[5.12, 8.251, 13.3], [2.209, 8.419, 2.238], [1.075, 1.964, 0.955], [0.92, 5.341, 3.574], [9.594, 8.712, 9.026], [3.555, 11.247, 12.147], [2.81, 3.424, 11.524], [8.62, 11.955, 4.779], [11.143, 11.282, 7.331], [9.755, 1.941, 7.021], [8.58, 10.466, 0.629], [8.443, 8.462, 5.581], [8.628, 2.068, 3.449], [6.163, 3.463, 6.298], [0.244, 5.895, 0.44], [1.207, 9.7, 5.447], [8.3, 7.232, 11.875], [11.535, 6.944, 7.152]], "Se": [[13.307, 9.226, 9.376], [8.372, 3.145, 10.13], [2.134, 11.405, 8.378], [2.647, 2.387, 5.575], [3.339, 4.872, 8.333], [4.494, 1.32, 0.13], [12.236, 8.402, 2.832], [12.222, 2.088, 4.189], [5.967, 10.413, 2.982], [10.971, 3.176, 1.027], [2.866, 12.162, 2.178], [8.372, 5.599, 7.415], [6.38, 4.872, 0.016], [11.83, 6.321, 10.839], [6.229, 6.299, 4.154], [12.768, 2.796, 11.349], [5.423, 10.403, 6.59], [9.637, 6.524, 1.498], [5.519, 6.786, 9.994], [10.643, 12.843, 1.851], [8.433, 12.806, 10.87], [13.134, 0.937, 7.675]], "Si": [[0.609, 6.981, 2.226], [11.542, 7.809, 9.128], [6.232, 6.831, 12.204], [0.796, 9.613, 3.357], [9.493, 7.588, 7.198], [10.557, 1.65, 2.656]]}}, "run_times": ["a learned potential's quench at 0.5 K/ps in LAMMPS, 4 melts to a run, 4 runs (400 to 401 atoms): 7,707 to 7,886 s each on 4 vCPUs (AMD EPYC).", "a learned potential's quench of 6 small cells in LAMMPS (78 atoms): 260 s on 4 vCPUs (AMD EPYC).", "r²SCAN-D3 relaxation, 6 runs (78 to 80 atoms): 137 to 705 s each on 16 vCPUs (AMD EPYC, Intel Xeon).", "r²SCAN-D3 single point, 6 runs (78 to 80 atoms): 8 to 18 s each on 16 vCPUs (AMD EPYC, Intel Xeon).", "HSE06 single point, 6 runs (78 to 80 atoms): 29 to 44 s each on 16 vCPUs (AMD EPYC, Intel Xeon)."]}